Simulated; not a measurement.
{"material": "P4₂/nmc Nb₄O₅(101) on P6₃/mmc Li₃P(10-11)", "family": "metals on semiconductors and insulators", "design": {"substrate": "Li3P", "film": "Nb4O5", "fit": 1}, "method": "One abrupt interface between two stoichiometric slabs in vacuum, at 0 K, with the film strained to the substrate. Indices are on the axes of each space group's standard setting. Each crystal was relaxed beforehand in r²SCAN+rVV10 in VASP. The learned potential PET-MAD ranked its faces and endings, and with D3 chose the arrangement, and but for magnetic metals and some other magnets set the film's thinning and inner displacements and each slab's far face, which DFT holds as they are. r²SCAN+rVV10 in our DFT code (PAW, 480 eV, dipole correction) relaxed up to 6 Å on each side of the interface, and the same atoms of each slab alone, for up to three pairs of endings. The values are those of the pair with the highest work of separation less the cost of its two cuts, which is the potential's less what the bare slabs gain in DFT. Band edges are those of the unstrained bulk crystals in HSE06, plus any spin–orbit shift from r²SCAN in VASP, lined up by the atoms' potentials in each slab's middle, and followed to the interface along any field there.", "check_against_measurements": {"summary": "The barriers were compared with published measurements on 249 pairs, whatever face was measured and with a pair's two barriers related by its measured gap, and were 0.45 eV off for electrons and 0.53 for holes (root mean square), with the largest misses on wide gaps. Their differences between two substrates under one metal beat predicting none, though for electrons only narrowly without the gaps of over 5 eV, but those between two metals on one substrate didn't: they were 0.44 eV off against 0.38, though 70% of those measured at 0.2 eV or more had the right sign. The works were compared with those of 62 pairs, mostly from liquid drops on ceramics or glass and then raised by 28% (the median by which the solid metals' calculated surface energies exceed their liquids' measured surface tensions), and were 0.76 J/m² too high on average, most of all on nitrides, SiC and diamond, and their differences were worse than predicting none (1.04 against 0.54 J/m²). The dipole is unchecked. Where two metals' barriers were calculated to differ by 0.65 eV or more, the measured difference was typically a third of that, so a ranking of metals is the calculation's, and may not hold in real contacts. The 25 electron barriers that were calculated at 0.6 eV or less, with 1.5 eV or more for holes, were 0.5 eV too low on average. About a fifth of the library was added after this comparison: most of its magnets, ordered alloys and semimetals, every crystal of over 24 atoms, and those with Pr, Nd or a noble gas. Eleven electron barriers with those metals, seven of them Cr's, were then 0.77 eV off, or 0.43 without Cr on BN, which was 2.2 eV too low. Three more were stopped unfinished.", "properties": {"electron barrier": {"bar": "missed, with an error in a change of substrate of 0.63 eV, against a bar of 0.40 and 1.31 for predicting no change", "least_change_taken_as_resolved": "0.65 eV"}, "hole barrier": {"bar": "missed, with an error in a change of substrate of 0.80 eV, against a bar of 0.40 and 1.71 for predicting no change", "least_change_taken_as_resolved": "0.8 eV"}}, "failed": {"a barrier's change between two metals on one substrate": "an error of 0.44 eV, against a bar of 0.40 and 0.38 for predicting no change", "work of separation": "an error in a change of 1.04 J/m², against a bar of 0.45 and 0.54 for predicting no change"}}, "known_limit": "Against measurements of liquid metals on crystals with a gap, this method's works of separation did worse than predicting no change. They are those of ideal, clean faces, and can be many times the measured ones, above all on diamond, SiC and nitrides.", "warnings": ["Nothing tests how far the two crystals would react in time, or whether this interface could be grown. Other faces, endings or oxygen contents can give very different values."], "caution": "Some of these results are doubtful; see the notes after them.", "substrate": {"formula": "Li3P", "space_group": "P6_3/mmc", "lattice_lengths_A": [4.221, 4.221, 7.534], "face": "(10-11)", "cells_in_the_ending": 1, "outer_planes_before_relaxing": "Li, Li₂ at 0.5 Å, P at 1.1 Å, P at 1.6 Å", "on_the_relaxed_bare_face": "each element's outermost atom lies at a depth of 0.0 Å for Li and 0.9 Å for P", "hse06_gap_eV": 1.28, "r2scan_rvv10_gap_without_spin_orbit_coupling_eV": 1.05, "spin_orbit_coupling_included": false, "bare_ionisation_energy_eV": 3.39, "bare_electron_affinity_eV": 2.1}, "film": {"formula": "Nb4O5", "space_group": "P4_2/nmc", "lattice_lengths_A": [6.645, 6.645, 4.8], "face": "(101)", "cells_in_the_ending": 1, "outer_planes_before_relaxing": "Nb, O₄ at 0.8 Å, Nb₂ at 1.1 Å, Nb at 1.6 Å (the cut goes through a plane of Nb₂, and leaves it partly filled, with Nb)", "on_the_relaxed_bare_face": "each element's outermost atom lies at a depth of 0.0 Å for Nb and 0.4 Å for O", "note": "The lattice lengths are the unstrained crystal's, and the bare levels the strained film's.", "bare_work_function_eV": 3.36}, "fit": "2 cells of Nb₄O₅(101) on 3 of Li₃P(10-11), with [11-1] along [1-10-1], in 106.0 Å² and 276 atoms; the film is strained by +2.2% and −4.7% in the plane and +1.3% along its normal", "values": {"electron_barrier_eV": -0.25, "hole_barrier_eV": 1.54, "work_of_separation_J_per_m2": 2.12, "shortest_distance_across_A": 1.74, "interface_dipole_eV": 1.51}, "standard_errors": {"work_of_separation_J_per_m2": 0.01, "electron_barrier_eV": 0.25, "hole_barrier_eV": 0.25, "interface_dipole_eV": 0.25}, "definitions": {"electron_barrier_eV": "The substrate's conduction edge less the Fermi level.", "hole_barrier_eV": "The Fermi level less the substrate's valence edge.", "work_of_separation_J_per_m2": "The energy to part the interface into two relaxed slabs, with the film still strained.", "shortest_distance_across_A": "The shortest distance between an atom of the substrate and one of the film.", "interface_dipole_eV": "How far joining raises the film's levels against the substrate's, from where a common vacuum level puts them.", "standard_errors": "Rough allowances for tied endings, a field in a slab, charge in r²SCAN's bands or a semimetal's gap on the k-mesh. They aren't statistical, and leave out the method's own error."}, "search": ["the learned potential PET-MAD, with D3's dispersion, relaxed 96 placings of 6 pairs of endings, and has a work of separation of 2.35 J/m² for this one", "Li₃P ends, before relaxing and in one cell of its face, in Li, Li₂ at 0.5 Å, P at 1.1 Å, P at 1.6 Å", "Nb₄O₅ ends, before relaxing and in one cell of its face, in Nb, O₄ at 0.8 Å, Nb₂ at 1.1 Å, Nb at 1.6 Å (the cut goes through a plane of Nb₂, and leaves it partly filled, with Nb)"], "other_endings": ["in the same DFT with Li₃P ending in Li, Li₂ at 1.1 Å, P at 1.6 Å, P at 2.2 Å, which ranks 0.03 J/m² behind: electron barrier −0.29 eV, hole barrier 1.58 eV, dipole +1.55 eV and work of separation 2.14 J/m², with a bare ionisation energy of 3.38 eV for Li₃P and O–Li nearest across (its joined cell's furthest atom, of Li, moved 3.15 Å; less sure, for charge in r²SCAN's own bands, a negative barrier, a rearranged joined cell and a rearranged bare slab)", "in the same DFT with Li₃P ending in Li, Li₂ at 1.1 Å, P at 1.6 Å, P at 2.2 Å and Nb₄O₅ ending in O, Nb at 0.4 Å, Nb₂ at 0.8 Å, O₄ at 1.1 Å (the cut goes through a plane of O₂, and leaves it partly filled, with O), which ranks 0.36 J/m² behind: electron barrier 0.04 eV, hole barrier 1.24 eV, dipole +1.38 eV and work of separation 1.57 J/m², with a bare ionisation energy of 3.38 eV for Li₃P, a bare work function of 3.52 eV for Nb₄O₅ and O–Li nearest across (its joined cell's furthest atom, of Li, moved 2.66 Å; less sure, for a rearranged joined cell and a rearranged bare slab)", "another pair of endings ties with the first, in this ranking or in the potential's alone, so its values could have come first"], "bonding": "shortest distance across 1.74 Å (O–Li, the film's atom first); contacts within 1.17 times their covalent radii and 0.7 Å of both atoms' shortest: O–Li 13.2 per nm² at 1.74–1.96 Å, Nb–Li 3.8 per nm² at 2.57–3.00 Å, Nb–P 5.7 per nm² at 2.58–2.77 Å", "structure": {"cell_A": [[-6.332, -8.374, 0.0], [6.332, -8.374, 0.0], [0.0, 0.0, 48.0]], "symbols": "Li Li Li P P Li Li Li Li Li Li P P Li Li Li Li Li Li P P Li Li Li Li Li Li P P Li Li Li Li Li Li P P Li Li Li Li Li Li P P Li Li Li Li Li Li P P Li Li Li Li Li Li P P Li Li Li Li Li Li P P Li Li Li Li Li Li P P Li Li Li Li Li Li P P Li Li Li Li Li Li P P Li Li Li Li Li Li P P Li Li Li Li Li Li P P Li Li Li Li Li Li P P Li Li Li Li Li Li P P Li Li Li Li Li Li P P Li Li Li Li Li Li P P Li Li Li Li Li Li P P Li Li Li Li Li Li P P Li Li Li Li Li Li P P Li Li Li Nb O O O O Nb Nb Nb O O Nb Nb Nb O O O O Nb Nb O O O O Nb Nb Nb O O Nb Nb Nb O O O O Nb Nb O O O O Nb Nb Nb O O Nb Nb Nb O O O O Nb Nb O O O O Nb Nb Nb O O Nb Nb Nb O O O O Nb Nb O O O O Nb Nb Nb O O Nb Nb Nb O O O O Nb Nb O O O O Nb Nb Nb O O Nb Nb Nb O O O O Nb", "substrate_atoms": 168, "positions_from_the_learned_potential_A": [[-2.09, -6.31, 7.08], [4.22, -9.77, 7.36], [0.0, -3.77, 7.14], [0.0, -0.13, 7.98], [-2.11, -4.03, 8.29], [0.0, -7.86, 8.96], [0.0, -2.24, 9.13], [-2.11, -6.28, 9.62], [-0.0, -4.63, 9.88], [0.0, -0.12, 10.62], [-2.11, -3.0, 10.6], [0.0, -6.79, 11.17], [-0.0, -2.39, 11.69], [-2.11, -6.28, 12.23], [4.22, -9.08, 12.24], [-0.0, -4.63, 12.78], [-2.11, -2.96, 13.33], [-0.0, -6.88, 13.88], [0.0, -1.3, 13.88], [-2.11, -5.22, 14.43], [4.22, -9.14, 14.98], [0.0, -4.69, 15.52], [-2.11, -7.48, 15.53], [-2.11, -3.03, 16.07], [0.0, -1.36, 16.62], [-2.11, -5.28, 17.17], [0.0, -8.08, 17.17], [0.0, -3.62, 17.72], [-2.11, -7.55, 18.26], [-2.11, -3.09, 18.81], [0.0, -5.89, 18.81], [-0.0, -1.44, 19.36], [0.0, -8.14, 19.91], [-0.0, -3.69, 20.45], [-2.11, -6.48, 20.46], [4.22, -10.4, 21.0], [-0.0, -5.95, 21.55], [0.0, -1.5, 22.1], [-2.11, -4.29, 22.1], [-0.0, -8.21, 22.65], [-2.11, -6.54, 23.2], [4.22, -10.46, 23.74], [0.0, -4.89, 23.75], [0.02, -0.44, 24.31], [-2.13, -4.35, 24.86], [-0.04, -8.31, 25.33], [-0.02, -2.66, 25.43], [-2.14, -6.68, 25.88], [-0.05, -4.93, 26.3], [0.2, -0.49, 27.06], [-2.21, -3.46, 27.08], [-0.09, -7.26, 27.51], [-0.19, -2.82, 28.14], [-2.16, -5.88, 28.5], [4.08, -9.72, 28.27], [0.57, -5.23, 28.63], [2.13, -6.31, 7.08], [-4.22, -9.77, 7.36], [-2.11, -12.14, 7.14], [-2.11, -8.51, 7.98], [2.11, -4.03, 8.29], [4.22, -7.86, 8.96], [-2.11, -10.61, 9.13], [2.11, -6.28, 9.62], [-2.11, -13.0, 9.88], [-2.11, -8.49, 10.62], [2.11, -3.0, 10.6], [4.22, -6.79, 11.17], [-2.11, -10.76, 11.69], [2.11, -6.28, 12.23], [-4.22, -9.08, 12.24], [-2.11, -13.0, 12.78], [2.11, -2.96, 13.33], [4.22, -6.88, 13.88], [-2.11, -9.67, 13.88], [2.11, -5.22, 14.43], [-4.22, -9.14, 14.98], [-2.11, -13.06, 15.52], [2.11, -7.48, 15.53], [2.11, -3.03, 16.07], [-2.11, -9.74, 16.62], [2.11, -5.28, 17.17], [4.22, -8.08, 17.17], [-2.11, -12.0, 17.72], [2.11, -7.55, 18.26], [2.11, -3.09, 18.81], [4.22, -5.89, 18.81], [-2.11, -9.81, 19.36], [4.22, -8.14, 19.91], [-2.11, -12.06, 20.45], [2.11, -6.48, 20.46], [-4.22, -10.4, 21.0], [4.22, -5.95, 21.55], [-2.11, -9.87, 22.1], [2.11, -4.29, 22.1], [4.22, -8.21, 22.65], [2.11, -6.54, 23.2], [-4.22, -10.46, 23.74], [-2.11, -13.26, 23.75], [-2.13, -8.81, 24.31], [2.11, -4.32, 24.98], [4.26, -8.3, 25.33], [-2.09, -11.04, 25.43], [2.11, -6.58, 25.99], [-2.06, -13.31, 26.3], [-2.32, -8.87, 27.06], [2.11, -2.99, 27.28], [4.32, -7.26, 27.51], [-1.93, -11.2, 28.14], [2.1, -8.29, 29.82], [-4.22, -8.23, 29.77], [3.64, -5.22, 28.62], [0.02, -14.69, 7.08], [0.0, -9.77, 7.36], [2.11, -12.14, 7.14], [2.11, -8.51, 7.98], [0.0, -12.4, 8.29], [-4.22, -7.86, 8.96], [2.11, -10.61, 9.13], [-0.0, -14.66, 9.62], [2.11, -13.0, 9.88], [2.11, -8.49, 10.62], [-0.0, -11.37, 10.6], [-4.22, -6.79, 11.17], [2.11, -10.76, 11.69], [0.0, -14.66, 12.23], [0.0, -9.08, 12.24], [2.11, -13.0, 12.78], [0.0, -11.33, 13.33], [-4.22, -6.88, 13.88], [2.11, -9.67, 13.88], [0.0, -13.59, 14.43], [-0.0, -9.14, 14.98], [2.11, -13.06, 15.52], [0.0, -15.86, 15.53], [-0.0, -11.4, 16.07], [2.11, -9.74, 16.62], [-0.0, -13.66, 17.17], [-4.22, -8.08, 17.17], [2.11, -12.0, 17.72], [-0.0, -15.92, 18.26], [0.0, -11.47, 18.81], [-4.22, -5.89, 18.81], [2.11, -9.81, 19.36], [-4.22, -8.14, 19.91], [2.11, -12.06, 20.45], [0.0, -14.86, 20.46], [0.0, -10.4, 21.0], [-4.22, -5.95, 21.55], [2.11, -9.87, 22.1], [0.0, -12.67, 22.1], [-4.22, -8.21, 22.65], [0.0, -14.92, 23.2], [-0.0, -10.46, 23.74], [2.11, -13.26, 23.75], [2.11, -8.81, 24.34], [0.02, -12.73, 24.86], [-4.22, -8.19, 25.33], [2.11, -11.07, 25.33], [0.03, -15.05, 25.88], [2.11, -13.4, 26.26], [2.11, -8.8, 26.88], [0.09, -11.85, 27.09], [-4.22, -7.07, 27.55], [2.11, -11.06, 28.26], [0.05, -14.28, 28.5], [0.13, -9.72, 28.27], [2.1, -13.33, 28.99], [2.1, -8.58, 40.92], [3.65, -7.57, 40.5], [-2.55, -3.53, 40.46], [0.41, -11.9, 40.45], [0.55, -7.57, 40.5], [0.15, -5.51, 39.94], [4.05, -5.51, 39.94], [2.1, -11.03, 39.74], [-1.07, -9.33, 39.23], [2.1, -5.32, 39.53], [-1.07, -11.41, 39.03], [0.68, -8.56, 38.57], [3.52, -8.56, 38.57], [3.93, -6.6, 38.13], [3.41, -10.72, 38.2], [0.79, -10.72, 38.2], [0.27, -6.6, 38.13], [-1.06, -5.21, 37.34], [2.1, -6.05, 37.3], [-2.9, -4.68, 36.5], [3.91, -8.92, 36.53], [0.29, -8.92, 36.53], [0.77, -13.05, 36.5], [0.26, -11.05, 36.21], [3.94, -11.05, 36.21], [2.1, -8.21, 35.76], [-1.07, -6.32, 35.47], [2.1, -10.38, 35.3], [-1.06, -8.49, 35.03], [0.79, -5.65, 34.57], [3.42, -5.65, 34.57], [-2.43, -3.63, 34.27], [3.44, -7.8, 34.24], [0.76, -7.8, 34.24], [0.3, -12.01, 34.27], [-1.06, -10.68, 33.47], [2.1, -11.47, 33.34], [3.47, -10.18, 32.48], [3.92, -6.02, 32.61], [0.29, -6.02, 32.61], [0.73, -10.18, 32.48], [0.3, -8.17, 32.24], [3.91, -8.17, 32.24], [2.1, -5.28, 31.78], [-1.1, -11.87, 31.6], [2.1, -7.44, 31.49], [-1.06, -5.76, 31.14], [0.78, -11.28, 30.6], [3.43, -11.29, 30.6], [3.79, -9.14, 30.23], [3.52, -4.92, 30.32], [0.68, -4.91, 30.33], [0.41, -9.14, 30.24], [-1.12, -8.07, 29.73], [-4.23, -8.58, 40.92], [-2.69, -7.57, 40.5], [-2.55, -11.9, 40.46], [0.41, -3.53, 40.45], [0.55, -15.95, 40.5], [0.15, -13.88, 39.94], [-2.28, -5.51, 39.94], [-4.23, -11.03, 39.74], [5.27, -9.33, 39.23], [2.1, -13.69, 39.53], [-1.07, -3.04, 39.03], [-5.65, -8.56, 38.57], [-2.81, -8.56, 38.57], [-2.4, -6.6, 38.13], [-2.92, -10.72, 38.2], [0.79, -2.34, 38.2], [0.27, -14.98, 38.13], [-1.06, -13.58, 37.34], [-4.23, -6.05, 37.3], [3.43, -4.68, 36.5], [-2.42, -8.92, 36.53], [0.29, -0.54, 36.53], [0.77, -4.67, 36.5], [0.26, -2.67, 36.21], [-2.39, -11.05, 36.21], [-4.23, -8.21, 35.76], [-1.07, -14.69, 35.47], [-4.23, -10.38, 35.3], [5.26, -8.49, 35.03], [0.79, -14.01, 34.57], [-2.91, -5.64, 34.56], [-2.41, -12.02, 34.28], [-2.89, -7.78, 34.26], [-5.58, -7.78, 34.26], [0.28, -3.64, 34.28], [-1.07, -2.31, 33.47], [2.1, -3.12, 33.39], [-2.88, -10.17, 32.54], [-2.42, -5.97, 32.59], [0.3, -14.34, 32.59], [0.75, -1.79, 32.54], [-5.99, -8.16, 32.27], [-2.46, -8.16, 32.26], [2.1, -13.64, 31.74], [-1.02, -3.49, 31.6], [-4.23, -7.37, 31.5], [-1.06, -14.14, 31.13], [0.63, -2.83, 30.65], [-2.74, -11.21, 30.65], [-2.65, -9.12, 30.33], [-2.75, -4.93, 30.13], [0.62, -13.31, 30.13], [0.54, -0.74, 30.33], [5.34, -8.08, 29.74]], "relaxed_positions_A": [[-2.09, -6.31, 7.08], [4.22, -9.77, 7.36], [0.0, -3.77, 7.14], [0.0, -0.13, 7.98], [-2.11, -4.03, 8.29], [0.0, -7.86, 8.96], [0.0, -2.24, 9.13], [-2.11, -6.28, 9.62], [-0.0, -4.63, 9.88], [0.0, -0.12, 10.62], [-2.11, -3.0, 10.6], [0.0, -6.79, 11.17], [-0.0, -2.39, 11.69], [-2.11, -6.28, 12.23], [4.22, -9.08, 12.24], [0.0, -4.63, 12.78], [-2.11, -2.96, 13.33], [0.0, -6.88, 13.88], [0.0, -1.3, 13.88], [-2.11, -5.22, 14.43], [4.22, -9.14, 14.98], [0.0, -4.69, 15.52], [-2.11, -7.48, 15.53], [-2.11, -3.03, 16.07], [0.0, -1.36, 16.62], [-2.11, -5.28, 17.17], [0.0, -8.08, 17.17], [0.0, -3.62, 17.72], [-2.11, -7.55, 18.26], [-2.11, -3.09, 18.81], [0.0, -5.89, 18.81], [0.0, -1.44, 19.36], [0.0, -8.14, 19.91], [0.0, -3.69, 20.45], [-2.11, -6.48, 20.46], [4.22, -10.4, 21.0], [0.0, -5.95, 21.55], [0.0, -1.5, 22.1], [-2.11, -4.29, 22.1], [0.0, -8.21, 22.65], [-2.11, -6.54, 23.2], [4.22, -10.46, 23.74], [0.0, -4.89, 23.75], [0.02, -0.44, 24.28], [-2.13, -4.37, 24.84], [-0.06, -8.35, 25.39], [0.05, -2.65, 25.47], [-2.14, -6.72, 25.97], [-0.06, -4.93, 26.38], [0.26, -0.56, 27.31], [-2.21, -3.29, 26.98], [-0.09, -7.29, 27.54], [-0.2, -2.96, 28.16], [-2.0, -5.52, 28.52], [4.12, -9.75, 28.47], [0.65, -5.32, 28.77], [2.13, -6.31, 7.08], [-4.22, -9.77, 7.36], [-2.11, -12.14, 7.14], [-2.11, -8.51, 7.98], [2.11, -4.03, 8.29], [4.22, -7.86, 8.96], [-2.11, -10.61, 9.13], [2.11, -6.28, 9.62], [-2.11, -13.0, 9.88], [-2.11, -8.49, 10.62], [2.11, -3.0, 10.6], [4.22, -6.79, 11.17], [-2.11, -10.76, 11.69], [2.11, -6.28, 12.23], [-4.22, -9.08, 12.24], [-2.11, -13.0, 12.78], [2.11, -2.96, 13.33], [4.22, -6.88, 13.88], [-2.11, -9.67, 13.88], [2.11, -5.22, 14.43], [-4.22, -9.14, 14.98], [-2.11, -13.06, 15.52], [2.11, -7.48, 15.53], [2.11, -3.03, 16.07], [-2.11, -9.74, 16.62], [2.11, -5.28, 17.17], [4.22, -8.08, 17.17], [-2.11, -12.0, 17.72], [2.11, -7.55, 18.26], [2.11, -3.09, 18.81], [4.22, -5.89, 18.81], [-2.11, -9.81, 19.36], [4.22, -8.14, 19.91], [-2.11, -12.06, 20.45], [2.11, -6.48, 20.46], [-4.22, -10.4, 21.0], [4.22, -5.95, 21.55], [-2.11, -9.87, 22.1], [2.11, -4.29, 22.1], [4.22, -8.21, 22.65], [2.11, -6.54, 23.2], [-4.22, -10.46, 23.74], [-2.11, -13.26, 23.75], [-2.14, -8.82, 24.28], [2.11, -4.34, 24.92], [4.28, -8.35, 25.39], [-2.16, -11.03, 25.47], [2.11, -6.58, 26.05], [-2.05, -13.31, 26.38], [-2.37, -8.94, 27.31], [2.11, -3.13, 27.42], [4.31, -7.29, 27.54], [-1.91, -11.34, 28.16], [2.11, -8.36, 29.97], [-4.22, -8.2, 29.86], [3.58, -5.32, 28.77], [0.02, -14.69, 7.08], [0.0, -9.77, 7.36], [2.11, -12.14, 7.14], [2.11, -8.51, 7.98], [0.0, -12.4, 8.29], [-4.22, -7.86, 8.96], [2.11, -10.61, 9.13], [-0.0, -14.66, 9.62], [2.11, -13.0, 9.88], [2.11, -8.49, 10.62], [-0.0, -11.37, 10.6], [-4.22, -6.79, 11.17], [2.11, -10.76, 11.69], [0.0, -14.66, 12.23], [0.0, -9.08, 12.24], [2.11, -13.0, 12.78], [0.0, -11.33, 13.33], [-4.22, -6.88, 13.88], [2.11, -9.67, 13.88], [0.0, -13.59, 14.43], [0.0, -9.14, 14.98], [2.11, -13.06, 15.52], [0.0, -15.86, 15.53], [0.0, -11.4, 16.07], [2.11, -9.74, 16.62], [0.0, -13.66, 17.17], [-4.22, -8.08, 17.17], [2.11, -12.0, 17.72], [0.0, -15.92, 18.26], [0.0, -11.47, 18.81], [-4.22, -5.89, 18.81], [2.11, -9.81, 19.36], [-4.22, -8.14, 19.91], [2.11, -12.06, 20.45], [0.0, -14.86, 20.46], [0.0, -10.4, 21.0], [-4.22, -5.95, 21.55], [2.11, -9.87, 22.1], [0.0, -12.67, 22.1], [-4.22, -8.21, 22.65], [0.0, -14.92, 23.2], [0.0, -10.46, 23.74], [2.11, -13.26, 23.75], [2.11, -8.81, 24.32], [0.02, -12.74, 24.84], [-4.22, -8.23, 25.4], [2.11, -11.08, 25.29], [0.03, -15.09, 25.97], [2.11, -13.37, 26.36], [2.11, -8.82, 27.01], [0.1, -11.66, 26.97], [-4.22, -7.06, 27.6], [2.11, -11.1, 28.29], [-0.11, -13.89, 28.52], [0.1, -9.75, 28.47], [2.11, -13.43, 29.14], [2.11, -8.55, 41.03], [3.65, -7.54, 40.61], [-2.54, -3.5, 40.57], [0.42, -11.88, 40.56], [0.56, -7.54, 40.61], [0.16, -5.48, 40.05], [4.06, -5.48, 40.05], [2.11, -11.0, 39.85], [-1.06, -9.3, 39.34], [2.11, -5.29, 39.64], [-1.06, -11.38, 39.14], [0.69, -8.53, 38.68], [3.53, -8.53, 38.68], [3.94, -6.57, 38.25], [3.42, -10.69, 38.31], [0.8, -10.69, 38.31], [0.28, -6.57, 38.24], [-1.06, -5.18, 37.45], [2.11, -6.02, 37.41], [-2.89, -4.65, 36.61], [3.92, -8.89, 36.64], [0.29, -8.89, 36.64], [0.78, -13.02, 36.61], [0.27, -11.02, 36.32], [3.95, -11.02, 36.32], [2.11, -8.18, 35.87], [-1.06, -6.29, 35.58], [2.11, -10.35, 35.41], [-1.06, -8.47, 35.12], [0.79, -5.63, 34.68], [3.43, -5.63, 34.68], [-2.4, -3.62, 34.37], [3.45, -7.79, 34.35], [0.76, -7.79, 34.35], [0.29, -11.99, 34.37], [-1.06, -10.68, 33.53], [2.11, -11.45, 33.5], [3.44, -10.17, 32.6], [3.94, -6.02, 32.73], [0.27, -6.02, 32.73], [0.77, -10.17, 32.6], [0.28, -8.18, 32.35], [3.93, -8.18, 32.35], [2.11, -5.29, 31.92], [-1.06, -11.84, 31.72], [2.11, -7.42, 31.56], [-1.04, -5.69, 31.26], [0.78, -11.26, 30.72], [3.44, -11.26, 30.72], [3.83, -9.15, 30.31], [3.51, -4.9, 30.46], [0.7, -4.89, 30.46], [0.38, -9.15, 30.31], [-1.1, -7.93, 29.83], [-4.22, -8.55, 41.03], [-2.68, -7.54, 40.61], [-2.54, -11.87, 40.57], [0.42, -3.5, 40.56], [0.56, -15.92, 40.61], [0.16, -13.85, 40.05], [-2.27, -5.48, 40.05], [-4.22, -11.0, 39.85], [5.27, -9.3, 39.34], [2.11, -13.66, 39.64], [-1.06, -3.01, 39.14], [-5.64, -8.53, 38.68], [-2.8, -8.53, 38.68], [-2.39, -6.57, 38.25], [-2.92, -10.69, 38.31], [0.8, -2.31, 38.31], [0.28, -14.95, 38.24], [-1.06, -13.55, 37.45], [-4.22, -6.02, 37.41], [3.44, -4.65, 36.61], [-2.41, -8.89, 36.64], [0.29, -0.51, 36.64], [0.78, -4.65, 36.61], [0.27, -2.64, 36.32], [-2.39, -11.02, 36.32], [-4.22, -8.18, 35.87], [-1.06, -14.66, 35.58], [-4.22, -10.35, 35.41], [5.27, -8.47, 35.12], [0.79, -13.99, 34.67], [-2.91, -5.62, 34.67], [-2.4, -11.99, 34.39], [-2.89, -7.78, 34.36], [-5.56, -7.78, 34.36], [0.28, -3.62, 34.39], [-1.06, -2.31, 33.53], [2.11, -3.1, 33.49], [-2.88, -10.15, 32.64], [-2.41, -5.96, 32.7], [0.3, -14.33, 32.7], [0.77, -1.78, 32.64], [-5.99, -8.15, 32.36], [-2.46, -8.15, 32.36], [2.11, -13.63, 31.84], [-1.05, -3.47, 31.72], [-4.22, -7.3, 31.5], [-1.08, -14.07, 31.26], [0.74, -2.78, 30.71], [-2.85, -11.15, 30.71], [-2.62, -9.08, 30.38], [-2.72, -4.92, 30.25], [0.61, -13.29, 30.25], [0.51, -0.7, 30.37], [5.32, -7.93, 29.83]], "largest_force_eV_per_A": 0.074}, "notes_on_the_results": {"warnings": ["The Fermi level has reached r²SCAN's own conduction band, whose carriers hold it back, so the barriers are less sure. The edges are read just behind the relaxed atoms.", "A negative barrier's size isn't reliable, since the edges were corrected after the charge had settled, and the k-mesh misses the band's extremum. It means that there is little or no barrier, and that the other is about the gap.", "The joined cell has rearranged, moving an atom of Li in Li₃P by 2.1 Å, and another search could end elsewhere.", "The crystals have begun to react or mix, and the values include that. These atoms have lost at least half of their shortest bonds to their own crystal, and are bonded to the other: 1 Li of Li₃P (from P to O)."]}, "run_times": ["structure search with the learned potential PET-MAD and D3 (276 atoms): 1,444 s on 16 vCPUs (AMD EPYC).", "r²SCAN+rVV10 potentials and edges of a bulk crystal in our DFT code (8 atoms): 4 s on 16 vCPUs (AMD EPYC).", "HSE06 band edges of a bulk crystal in our DFT code (8 atoms): 5 s on 16 vCPUs (AMD EPYC).", "r²SCAN+rVV10 relaxation of a slab in our DFT code, 7 runs (108 to 276 atoms): 69 to 1,703 s each on 16 vCPUs (AMD EPYC, Intel Xeon).", "r²SCAN+rVV10 single point of a slab in our DFT code, 3 runs (276 atoms): 290 to 383 s each on 60 vCPUs (AMD EPYC, Intel Xeon).", "r²SCAN+rVV10 single point of a slab in our DFT code, 4 runs (108 to 168 atoms): 161 to 220 s each on 16 vCPUs (Intel Xeon)."]}